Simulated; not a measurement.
{"formula": "BaY2MnS5", "space_group": "I4/mcm", "property": "altermagnetism and spin splitting", "method": {"name": "r²SCAN", "program": "dft", "known_error": "Its classing of a given order agreed with a second analysis for all 137 antiferromagnets in our tests, so it is as sure as the calculated order and structure."}, "notes": ["The remaining notes are on the crystal's structure and ground state.", "r²SCAN can choose the wrong magnetic order, or give one to a crystal that really has none."], "caution": "The crystal's structure or ground state is in some doubt; see the notes after the results.", "structure": {"cell": {"a": 7.721, "c": 13.65}, "sites": [["Ba", "4a", 0, 0, 0.25], ["Y", "8h", 0.1621, 0.6621, 0], ["Mn", "4b", 0, 0.5, 0.25], ["S", "4c", 0, 0, 0], ["S", "16l", 0.1508, 0.6508, 0.3706]], "relaxed_in": "r²SCAN", "starting_structure": "a guess, made by putting other elements into another crystal's structure, and relaxing or resizing it with learned potentials"}, "values": {"is_altermagnet": false, "largest_spin_moment_within_a_sphere_μB": 3.99}, "ground_state": {"method": "r²SCAN", "program": "dft", "energy_above_hull_meV_per_atom": 78, "magnetic_order": "antiferromagnetic"}, "notes_on_the_results": {"notes": ["In the calculated order, spins are opposed in all of the Mn–Mn pairs at 5.46 Å and in all at 6.82 Å. The real crystal's pattern can be another.", "It isn't an altermagnet, since an inversion takes one spin's atoms to the other's, which makes the two spins' bands the same at every k-point. None of the orders that were searched is one.", "The remaining notes are on the crystal's structure and ground state.", "Without a U, the gap in r²SCAN of a compound with moments on an open d shell can be several times too narrow."]}}